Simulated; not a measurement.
{"formula": "Fr4KF5", "space_group": "I4/m", "property": "Bader charges", "method": {"name": "r²SCAN, with Bader's analysis of the density", "program": "our DFT code", "known_error": "In our tests on over 100 crystals, our DFT code's and VASP's mean charges of an element differed by 0.01 e in the median, and by about 0.3 e at most, in perchlorates, where our DFT code's match a calculation with all the electrons."}, "notes": ["A Bader charge is not an oxidation state: in a salt it's usually smaller, and in an alloy it also counts how the atoms share the space.", "Our own script averages the atoms' charges, and gives any maximum of the density on a bond between two like atoms of a non-metal or metalloid to those atoms.", "The values leave out spin–orbit coupling.", "The remaining notes are on the crystal's structure and ground state.", "Nearly all the compounds of Fr from which the hull is built are copies of like elements' compounds, so a missing competing phase is likelier than usual.", "The gap of a halide in r²SCAN is typically 25 to 35% too narrow, by our tests.", "With spin–orbit coupling a gap in r²SCAN is usually too narrow, so it needn't be nearer the real one than the gap without."], "structure": {"cell": {"a": 9.494, "c": 6.035}, "sites": [["Fr", "8h", 0.2015, 0.4024, 0], ["K", "2a", 0, 0, 0], ["F", "2b", 0, 0, 0.5], ["F", "8h", 0.0921, 0.7298, 0]], "relaxed_in": "r²SCAN", "starting_structure": "a guess, made by putting other elements into another crystal's structure, with its cell estimated from like compounds, by learned potentials and a fit to DFT's volumes"}, "values": {"mean_charges_e": {"Fr": 0.9, "K": 0.89, "F": -0.9}, "mean_basin_volumes_Å3": {"Fr": 39.5, "K": 21.6, "F": 18.5}}, "ground_state": {"method": "r²SCAN", "program": "our DFT code", "energy_above_hull_meV_per_atom": 22, "magnetic_order": "none"}, "run_times": {"this_property": ["Our DFT code, r²SCAN single point with Bader charges (10 atoms, 160 k-points): 35 s on 4 vCPUs (Intel Xeon)."]}}